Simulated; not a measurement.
{"reaction": "Nb((CH3)3CN)(N(CH3)2)3 + Si2H6 → NbH((CH3)3CN)(N(CH3)2)2 + CH3N(CH3)SiH2SiH3", "what": "Exchange of ligands in the gas: N(CH3)2 on Nb changes places with H on the Si of Si2H6.", "abbreviations": {"(CH3)3CN": "tert-butylimido, bound by N"}, "about": "One reaction of two uncharged molecules in the gas. The first is a precursor for atomic layer or chemical vapour deposition, a fragment of one or the product of its earlier exchanges, and the other a co-reactant, etchant, by-product or radical that it may meet. Such reactions run where doses overlap, and are only analogues of those on a surface. The reaction was listed by rule, so the same pair may react faster in another way, and its molecules may never have been made. Each is taken as a monomer, though some, such as BH3 and many of Al's, dimerise. Formulas show which atoms are joined, and no multiple bonds.", "method": {"program": "PySCF 2.15.1, in Gaussian basis sets with density fitting. Elements beyond Kr have scalar-relativistic core potentials, and lighter ones no relativity.", "search": "The learned potential OrbMol-v2 searched each molecule's shapes, conformers and spins. It sought the path from random guesses with the bonds half made, and by drawing the free molecules together, and followed each saddle down on both sides. Isomers of one complex are taken to interconvert freely.", "structures": "The lowest few forms of each molecule and the lowest path's saddles were relaxed in ωB97X-D3(BJ), in def2-TZVP with def2-SVP on C and H. So were that path's intermediates, and the reactants' complex and the deepest one where the potential binds them by over 34 kJ/mol, in one whole spin. That functional also gave the harmonic vibrations (by finite differences), the dipoles, the Mayer bond orders and the Hirshfeld charges, whose free atoms are spherical, spin-restricted Hartree–Fock ones.", "energies": "Single points on those structures in def2-TZVPD, with no counterpoise correction. ωB97M-V is the main method, and each molecule has the spin that is lowest in it. Open shells are unrestricted, and so is a singlet saddle, pair's complex or molecule with a partly filled d shell, where ωB97X-D3(BJ) finds that lower. Those states were tested for stability only in that functional, from which the others start. The d⁰ molecules of Cr, Ru and Os were tested too, unless a doubt says otherwise, but are taken as open shells only where all four functionals prefer that by 8 kJ/mol or more, since exact exchange favours it. Other singlet molecules are restricted and untested. r²SCAN has no exact exchange, and usually puts barriers too low. Spin–orbit coupling is left out, but for the levels of free O, OH and halogen atoms, which are from separate first-order PBE0 runs in our DFT code.", "thermal_terms": "Ideal gases at 1 bar, of rigid rotors with unscaled harmonic vibrations, each in one conformer. The entropy of modes under about 100 cm⁻¹ is damped by Grimme's formula. All the methods share these terms."}, "known_errors": ["Against measurements on small molecules, ωB97M-V missed three of our five marks. Its reaction enthalpies are off by 7 kJ/mol on average (8%) in 27 cases with no transition metal, which passed, and by 20 (24%) in 14 with one, which missed. Its 16 rates of abstraction are off threefold on average, which passed. Its 12 other rates are off twentyfold, and their changes between like cases by 106%, which missed. The worst are its only two of transition metals: Ti(NMe2)4 with NH3 is ten million times too slow, for no known reason, and Fe(CO)4 with H2, which changes spin, 20,000 times too fast. Its 20 activation energies are off by 7 kJ/mol (42%), which missed. In that order CCSD(T), which lacks that Ti case, is off by 6%, 16%, elevenfold, eightfold and 21%. Four more cases have no calculated rate. Nearly all the rates are of silanes and germanes, and none is of Mo, W, Ru, Rh or Ir, nor of an exchange between centres, a silylation, an addition to an oxo or a transfer of O.", "In 47 random cases with a rate, most of them small, a separate search from other random starts gave one over ten times higher in 1 (2%), by 300,000 times, and over ten times lower in 2.", "DFT refines only the potential's lowest saddle for a stage, unless that fails. "], "molecules": {"Nb((CH3)3CN)(N(CH3)2)3": {"spin": "singlet", "reacting_bonds": ["Nb–N 2.00 Å, order 0.85"], "charges_e": ["Nb +0.78"], "dipole_D": 0.88, "symmetry_number": 3}, "Si2H6": {"spin": "singlet", "reacting_bonds": ["Si–H 1.49 Å, order 0.95"], "charges_e": ["Si +0.20"], "dipole_D": 0.0, "symmetry_number": 6}, "NbH((CH3)3CN)(N(CH3)2)2": {"spin": "singlet", "reacting_bonds": ["Nb–H 1.81 Å, order 0.94"], "charges_e": ["Nb +0.69"], "dipole_D": 2.54, "symmetry_number": 1}, "CH3N(CH3)SiH2SiH3": {"spin": "singlet", "reacting_bonds": ["Si–N 1.72 Å, order 1.12"], "charges_e": ["Si +0.26"], "dipole_D": 1.26, "symmetry_number": 1}}, "reaction_enthalpy_at_298_K_kJ_mol": {"ωB97M-V": 42.9, "PW6B95-D3(BJ)": 50.1, "PBE0-D3(BJ)": 48.9, "r²SCAN-D4": 53.3, "range": "10.4 kJ/mol, 21% of their mean size", "signs": "agree"}, "of_which_zero_point_kJ_mol": 0.1, "reaction_entropy_at_298_K_J_mol_K": 47.9, "ωB97M-V_reaction_free_energy_at_1_bar_kJ_mol": {"100 °C": 25.1, "200 °C": 20.5, "300 °C": 15.9, "400 °C": 11.3}, "paths": [{"whole_spin": "singlet", "tries": 248, "path": "The lowest found, which DFT didn't confirm whole, so it has no rate. A lower one may exist.", "stages": [{"no_saddle_in_DFT": "The potential has one between the reactants' complex and the products' complex. DFT converged no saddle from it.", "electronic_energy_of_the_potentials_saddle_over_the_free_reactants_kJ_mol": {"ωB97M-V": 10.8, "PW6B95-D3(BJ)": 0.3, "PBE0-D3(BJ)": 4.0, "r²SCAN-D4": 11.4, "range": "11.1 kJ/mol, of values near zero", "signs": "too near zero to tell"}}], "lowest_complexes_found": [{"what": "the products' complex", "enthalpy_over_the_free_reactants_at_298_K_kJ_mol": {"ωB97M-V": -7.9, "PW6B95-D3(BJ)": -5.1, "PBE0-D3(BJ)": -5.2, "r²SCAN-D4": 4.0, "range": "11.9 kJ/mol, of values near zero", "signs": "differ"}, "entropy_at_298_K_J_mol_K": -184.2, "parting": ["Nb–N 2.33 Å, order 0.32", "Si–H 2.23 Å, order 0.11"], "forming": ["Nb–H 1.87 Å, order 0.75", "Si–N 1.80 Å, order 0.85"], "charge_on_the_first_reactants_atoms_e": 0.14}]}], "run_times": ["search over shapes, conformers and spins, with the learned potential OrbMol-v2, 2 runs (34 to 42 atoms): 148 to 233 s each on 16 vCPUs (AMD EPYC).", "ωB97X-D3(BJ) relaxations and vibrations, and single points in four functionals, in PySCF (42 atoms): 8,097 s on 32 vCPUs (AMD EPYC).", "search over shapes, conformers and spins, with the learned potential OrbMol-v2, 2 runs (8 to 16 atoms): 16 to 35 s each on 4 vCPUs (AMD EPYC, Intel Xeon).", "ωB97X-D3(BJ) relaxations and vibrations, and single points in four functionals, in PySCF (8 atoms): 60 s on 4 vCPUs (AMD EPYC).", "ωB97X-D3(BJ) relaxations and vibrations, and single points in four functionals, in PySCF (34 atoms): 4,966 s on 16 vCPUs (AMD EPYC).", "ωB97X-D3(BJ) relaxations and vibrations, and single points in four functionals, in PySCF (16 atoms): 372 s on 8 vCPUs (AMD EPYC).", "search for a reaction's path, with the learned potential OrbMol-v2 (50 atoms): 6,050 s on 16 vCPUs (AMD EPYC).", "ωB97X-D3(BJ) saddle search and vibrations, and single points in four functionals, in PySCF (50 atoms): 54,840 s on 32 vCPUs (AMD EPYC).", "ωB97X-D3(BJ) relaxation of a complex, its vibrations, and single points in four functionals, in PySCF (50 atoms): 13,427 s on 32 vCPUs (AMD EPYC).", "search for a reaction's path, with the learned potential OrbMol-v2 (50 atoms): 5,693 s on 32 vCPUs (AMD EPYC)."]}